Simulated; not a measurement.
{"series": "On bare bixbyite In₂O₃(111), one In atom takes 3 Cl and then 1 of a neutral base", "what_changes": "the ligand", "about": "These values are gathered from the members' own records, and the series may have further members that aren't given here. A pair of members is compared in the methods that have both. The methods disagree on it if two put it in opposite orders, each by more than any stated margin, and it's otherwise too close to tell if one is within that margin. Signs are counted likewise. A percentage is null where the mean size is within the margin. Agreement between methods doesn't show that they're right.", "quantities": [{"quantity": "the energy to take up the last ligand, in eV", "methods_and_checks": ["A model of a step in thermal atomic layer etching. Materials and reagents are varied systematically, so this pair needn't be a known or workable etch. Each value is the energy of its equation's right side less the left, so a large positive one is a very unfavourable step. What isn't in square brackets is a gas. Each gas is the one written molecule, though some would condense or form dimers, as those of Al and Ga do strongly. Plane-wave PAW DFT, with no zero-point terms. Learned potentials proposed the structures, r²SCAN+rVV10 converged them, and any other method is a single point on those. RPBE has no dispersion term, so can put a state that dispersion binds, as it does a large adsorbed molecule, far too high. This sort of step hasn't been checked against measurements on surfaces. With two or more ligands on the atom, one search alone can miss a far lower form. "], "members": [{"member": "CH₃CN", "note": "[In with 3 Cl, 3 H] + CH₃CN → [In with 3 Cl and 1 CH₃CN, 3 H]. With 3 Cl, 3 of the surface's own O have changed site. That state's energy includes this, on which the methods can differ much. With 3 Cl, a ligand is mainly bonded to a neighbouring In atom. With 3 Cl and 1 CH₃CN, 1 Cl lies under the surface, and no way there was calculated. So that state's energy isn't that of binding on top. With 3 Cl and 1 CH₃CN, 2 of the surface's own O have changed site. That state's energy includes this, on which the methods can differ much. By a learned potential, the surface with 3 Cl on its In atom and 3 H on its O atoms is metastable by about 1.0 eV.", "r²SCAN+rVV10": -0.57, "HSE06-D3(BJ)": -0.56, "rev-vdW-DF2": -0.56, "ωB97M-V": -0.66}, {"member": "CO", "note": "[In with 3 Cl, 3 H] + CO → [In with 3 Cl and 1 CO, 3 H]. With 3 Cl, 3 of the surface's own O have changed site. That state's energy includes this, on which the methods can differ much. With 3 Cl, a ligand is mainly bonded to a neighbouring In atom. With 3 Cl and 1 CO, 1 Cl lies under the surface, and no way there was calculated. So that state's energy isn't that of binding on top. With 3 Cl and 1 CO, 2 of the surface's own O have changed site. That state's energy includes this, on which the methods can differ much. By a learned potential, the surface with 3 Cl and 1 CO on its In atom and 3 H on its O atoms is metastable by about 1.5 eV.", "r²SCAN+rVV10": -0.15, "HSE06-D3(BJ)": -0.16, "rev-vdW-DF2": -0.18, "RPBE": -0.05, "ωB97M-V": -0.2}, {"member": "DME", "note": "[In with 3 Cl, 3 H] + DME → [In with 3 Cl and 1 DME, 3 H]. With 3 Cl, 3 of the surface's own O have changed site. That state's energy includes this, on which the methods can differ much. With 3 Cl, a ligand is mainly bonded to a neighbouring In atom. With 3 Cl and 1 DME, 1 Cl lies under the surface, and no way there was calculated. So that state's energy isn't that of binding on top. With 3 Cl and 1 DME, 2 of the surface's own O have changed site. That state's energy includes this, on which the methods can differ much. DME is 1,2-dimethoxyethane. By a learned potential, the surface with 3 Cl on its In atom and 3 H on its O atoms is metastable by about 1.0 eV.", "r²SCAN+rVV10": -1.1, "HSE06-D3(BJ)": -1.02, "rev-vdW-DF2": -0.92, "RPBE": 0.2, "ωB97M-V": -1.28}, {"member": "NH₃", "note": "[In with 3 Cl, 3 H] + NH₃ → [In with 3 Cl and 1 NH₃, 3 H]. With 3 Cl, 3 of the surface's own O have changed site. That state's energy includes this, on which the methods can differ much. With 3 Cl, a ligand is mainly bonded to a neighbouring In atom. With 3 Cl and 1 NH₃, 1 Cl lies under the surface, and no way there was calculated. So that state's energy isn't that of binding on top. With 3 Cl and 1 NH₃, 2 of the surface's own O have changed site. That state's energy includes this, on which the methods can differ much. By a learned potential, the surface with 3 Cl on its In atom and 3 H on its O atoms is metastable by about 1.0 eV.", "r²SCAN+rVV10": -0.98, "HSE06-D3(BJ)": -0.98, "rev-vdW-DF2": -0.95, "ωB97M-V": -1.08}, {"member": "NMe₃", "note": "No reliable value was found."}, {"member": "N₂H₄", "note": "[In with 3 Cl, 3 H] + N₂H₄ → [In with 3 Cl and 1 N₂H₄, 3 H]. With 3 Cl, 3 of the surface's own O have changed site. That state's energy includes this, on which the methods can differ much. With 3 Cl, a ligand is mainly bonded to a neighbouring In atom. With 3 Cl and 1 N₂H₄, 1 Cl lies under the surface, and no way there was calculated. So that state's energy isn't that of binding on top. With 3 Cl and 1 N₂H₄, 2 of the surface's own O have changed site. That state's energy includes this, on which the methods can differ much. With 3 Cl and 1 N₂H₄, a ligand is mainly bonded to a neighbouring In atom. By a learned potential, the surface with 3 Cl on its In atom and 3 H on its O atoms is metastable by about 1.0 eV.", "r²SCAN+rVV10": -1.16, "HSE06-D3(BJ)": -1.14, "rev-vdW-DF2": -1.13, "ωB97M-V": -1.24}, {"member": "PEt₃", "note": "[In with 3 Cl, 3 H] + PEt₃ → [In with 3 Cl and 1 PEt₃, 3 H]. With 3 Cl, 3 of the surface's own O have changed site. That state's energy includes this, on which the methods can differ much. With 3 Cl, a ligand is mainly bonded to a neighbouring In atom. With 3 Cl and 1 PEt₃, 1 Cl lies under the surface, and no way there was calculated. So that state's energy isn't that of binding on top. With 3 Cl and 1 PEt₃, 2 of the surface's own O have changed site. That state's energy includes this, on which the methods can differ much. PEt₃ is triethylphosphine. By a learned potential, the surface with 3 Cl and 1 PEt₃ on its In atom and 3 H on its O atoms is metastable by about 1.3 eV.", "r²SCAN+rVV10": -1.41, "HSE06-D3(BJ)": -1.59, "rev-vdW-DF2": -1.37, "ωB97M-V": -1.51}, {"member": "PMe₃", "note": "[In with 3 Cl, 3 H] + PMe₃ → [In with 3 Cl and 1 PMe₃, 3 H]. With 3 Cl, 3 of the surface's own O have changed site. That state's energy includes this, on which the methods can differ much. With 3 Cl, a ligand is mainly bonded to a neighbouring In atom. With 3 Cl and 1 PMe₃, 1 Cl lies under the surface, and no way there was calculated. So that state's energy isn't that of binding on top. With 3 Cl and 1 PMe₃, 2 of the surface's own O have changed site. That state's energy includes this, on which the methods can differ much. With 3 Cl and 1 PMe₃, a ligand is mainly bonded to a neighbouring In atom. PMe₃ is trimethylphosphine. By a learned potential, the surface with 3 Cl and 1 PMe₃ on its In atom and 3 H on its O atoms is metastable by about 2.4 eV.", "r²SCAN+rVV10": -1.18, "HSE06-D3(BJ)": -1.3, "rev-vdW-DF2": -1.12, "ωB97M-V": -1.26}, {"member": "THF", "note": "[In with 3 Cl, 3 H] + THF → [In with 3 Cl and 1 THF, 3 H]. With 3 Cl, 3 of the surface's own O have changed site. That state's energy includes this, on which the methods can differ much. With 3 Cl, a ligand is mainly bonded to a neighbouring In atom. With 3 Cl and 1 THF, 1 Cl lies under the surface, and no way there was calculated. So that state's energy isn't that of binding on top. With 3 Cl and 1 THF, 2 of the surface's own O have changed site. That state's energy includes this, on which the methods can differ much. THF is tetrahydrofuran. By a learned potential, the surface with 3 Cl on its In atom and 3 H on its O atoms is metastable by about 1.0 eV.", "HSE06-D3(BJ)": -0.88, "rev-vdW-DF2": -0.84, "ωB97M-V": -1.06}, {"member": "TMEDA", "note": "[In with 3 Cl, 3 H] + TMEDA → [In with 3 Cl and 1 TMEDA, 3 H]. With 3 Cl, 3 of the surface's own O have changed site. That state's energy includes this, on which the methods can differ much. With 3 Cl, a ligand is mainly bonded to a neighbouring In atom. With 3 Cl and 1 TMEDA, the In atom has moved 5.4 Å from its site, and is already partly removed. TMEDA is tetramethylethylenediamine. By a learned potential, the surface with 3 Cl on its In atom and 3 H on its O atoms is metastable by about 1.0 eV. Its own record lists a doubt.", "r²SCAN+rVV10": -1.2, "HSE06-D3(BJ)": -1.24, "rev-vdW-DF2": -1.25, "ωB97M-V": -1.25}, {"member": "en", "note": "[In with 3 Cl, 3 H] + en → [In with 3 Cl and 1 en, 3 H]. With 3 Cl, 3 of the surface's own O have changed site. That state's energy includes this, on which the methods can differ much. With 3 Cl, a ligand is mainly bonded to a neighbouring In atom. With 3 Cl and 1 en, the In atom has moved 4.9 Å from its site, and is already partly removed. en is ethylenediamine. By a learned potential, the surface with 3 Cl on its In atom and 3 H on its O atoms is metastable by about 1.0 eV. Its own record lists a doubt.", "r²SCAN+rVV10": -1.68, "HSE06-D3(BJ)": -1.81, "rev-vdW-DF2": -1.77, "RPBE": -1.46, "ωB97M-V": -1.62}, {"member": "py", "note": "[In with 3 Cl, 3 H] + pyridine → [In with 3 Cl and 1 py, 3 H]. With 3 Cl, 3 of the surface's own O have changed site. That state's energy includes this, on which the methods can differ much. With 3 Cl, a ligand is mainly bonded to a neighbouring In atom. With 3 Cl and 1 py, 1 Cl lies under the surface, and no way there was calculated. So that state's energy isn't that of binding on top. With 3 Cl and 1 py, 2 of the surface's own O have changed site. That state's energy includes this, on which the methods can differ much. py is pyridine. By a learned potential, the surface with 3 Cl on its In atom and 3 H on its O atoms is metastable by about 1.0 eV.", "r²SCAN+rVV10": -1.11, "HSE06-D3(BJ)": -1.15, "rev-vdW-DF2": -1.08, "RPBE": -0.54, "ωB97M-V": -1.24}]}, {"quantity": "the energy for the atom to leave with its ligands, in eV", "methods_and_checks": ["A model of a step in thermal atomic layer etching. Materials and reagents are varied systematically, so this pair needn't be a known or workable etch. Each value is the energy of its equation's right side less the left, so a large positive one is a very unfavourable step. What isn't in square brackets is a gas. Each gas is the one written molecule, though some would condense or form dimers, as those of Al and Ga do strongly. Plane-wave PAW DFT, with no zero-point terms. Learned potentials proposed the structures, r²SCAN+rVV10 converged them, and any other method is a single point on those. RPBE has no dispersion term, so can put a state that dispersion binds, as it does a large adsorbed molecule, far too high. This sort of step hasn't been checked against measurements on surfaces. With two or more ligands on the atom, one search alone can miss a far lower form. "], "members": [{"member": "CH₃CN", "note": "[In with 3 Cl and 1 CH₃CN, 3 H] → [vacancy, 3 H] + InCl₃(CH₃CN). With 3 Cl and 1 CH₃CN, 1 Cl lies under the surface, and no way there was calculated. So that state's energy isn't that of binding on top. With 3 Cl and 1 CH₃CN, 2 of the surface's own O have changed site. That state's energy includes this, on which the methods can differ much. By a learned potential, the surface with 3 Cl and 1 CH₃CN on its In atom and 3 H on its O atoms is metastable by about 0.8 eV.", "r²SCAN+rVV10": 3.54, "HSE06-D3(BJ)": 3.38, "rev-vdW-DF2": 2.78, "ωB97M-V": 3.66}, {"member": "CO", "note": "[In with 3 Cl and 1 CO, 3 H] → [vacancy, 3 H] + InCl₃(CO). With 3 Cl and 1 CO, 1 Cl lies under the surface, and no way there was calculated. So that state's energy isn't that of binding on top. With 3 Cl and 1 CO, 2 of the surface's own O have changed site. That state's energy includes this, on which the methods can differ much. By a learned potential, the surface with 3 Cl and 1 CO on its In atom and 3 H on its O atoms is metastable by about 1.5 eV.", "r²SCAN+rVV10": 3.69, "HSE06-D3(BJ)": 3.54, "rev-vdW-DF2": 2.92, "RPBE": 1.02, "ωB97M-V": 3.8}, {"member": "DME", "note": "[In with 3 Cl and 1 DME, 3 H] → [vacancy, 3 H] + InCl₃(DME). With 3 Cl and 1 DME, 1 Cl lies under the surface, and no way there was calculated. So that state's energy isn't that of binding on top. With 3 Cl and 1 DME, 2 of the surface's own O have changed site. That state's energy includes this, on which the methods can differ much. By a learned potential, the surface with 3 Cl and 1 DME on its In atom and 3 H on its O atoms is metastable by about 0.7 eV.", "r²SCAN+rVV10": 3.72, "HSE06-D3(BJ)": 3.62, "rev-vdW-DF2": 2.9, "ωB97M-V": 3.92}, {"member": "NH₃", "note": "[In with 3 Cl and 1 NH₃, 3 H] → [vacancy, 3 H] + InCl₃(NH₃). With 3 Cl and 1 NH₃, 1 Cl lies under the surface, and no way there was calculated. So that state's energy isn't that of binding on top. With 3 Cl and 1 NH₃, 2 of the surface's own O have changed site. That state's energy includes this, on which the methods can differ much. By a learned potential, the surface with 3 Cl and 1 NH₃ on its In atom and 3 H on its O atoms is metastable by about 0.5 eV.", "r²SCAN+rVV10": 3.57, "HSE06-D3(BJ)": 3.42, "rev-vdW-DF2": 2.81, "ωB97M-V": 3.71}, {"member": "NMe₃", "note": "No reliable value was found."}, {"member": "N₂H₄", "note": "[In with 3 Cl and 1 N₂H₄, 3 H] → [vacancy, 3 H] + InCl₃(N₂H₄). With 3 Cl and 1 N₂H₄, 1 Cl lies under the surface, and no way there was calculated. So that state's energy isn't that of binding on top. With 3 Cl and 1 N₂H₄, 2 of the surface's own O have changed site. That state's energy includes this, on which the methods can differ much. With 3 Cl and 1 N₂H₄, a ligand is mainly bonded to a neighbouring In atom. By a learned potential, the surface with 3 Cl and 1 N₂H₄ on its In atom and 3 H on its O atoms is metastable by about 0.4 eV.", "r²SCAN+rVV10": 3.69, "HSE06-D3(BJ)": 3.58, "rev-vdW-DF2": 2.94, "ωB97M-V": 3.85}, {"member": "PEt₃", "note": "[In with 3 Cl and 1 PEt₃, 3 H] → [vacancy, 3 H] + InCl₃(PEt₃). With 3 Cl and 1 PEt₃, 1 Cl lies under the surface, and no way there was calculated. So that state's energy isn't that of binding on top. With 3 Cl and 1 PEt₃, 2 of the surface's own O have changed site. That state's energy includes this, on which the methods can differ much. By a learned potential, the surface with 3 Cl and 1 PEt₃ on its In atom and 3 H on its O atoms is metastable by about 1.3 eV.", "r²SCAN+rVV10": 3.6, "HSE06-D3(BJ)": 3.56, "rev-vdW-DF2": 2.86, "ωB97M-V": 3.78}, {"member": "PMe₃", "note": "[In with 3 Cl and 1 PMe₃, 3 H] → [vacancy, 3 H] + InCl₃(PMe₃). With 3 Cl and 1 PMe₃, 1 Cl lies under the surface, and no way there was calculated. So that state's energy isn't that of binding on top. With 3 Cl and 1 PMe₃, 2 of the surface's own O have changed site. That state's energy includes this, on which the methods can differ much. With 3 Cl and 1 PMe₃, a ligand is mainly bonded to a neighbouring In atom. By a learned potential, the surface with 3 Cl and 1 PMe₃ on its In atom and 3 H on its O atoms is metastable by about 2.4 eV.", "r²SCAN+rVV10": 3.52, "HSE06-D3(BJ)": 3.43, "rev-vdW-DF2": 2.76, "ωB97M-V": 3.7}, {"member": "THF", "note": "[In with 3 Cl and 1 THF, 3 H] → [vacancy, 3 H] + InCl₃(THF). With 3 Cl and 1 THF, 1 Cl lies under the surface, and no way there was calculated. So that state's energy isn't that of binding on top. With 3 Cl and 1 THF, 2 of the surface's own O have changed site. That state's energy includes this, on which the methods can differ much.", "r²SCAN+rVV10": 3.65, "HSE06-D3(BJ)": 3.53, "rev-vdW-DF2": 2.88, "RPBE": 0.8, "ωB97M-V": 3.81}, {"member": "TMEDA", "note": "[In with 3 Cl and 1 TMEDA, 3 H] → [vacancy, 3 H] + InCl₃(TMEDA). With 3 Cl and 1 TMEDA, the In atom has moved 5.4 Å from its site, and is already partly removed. By a learned potential, the surface with 3 Cl and 1 TMEDA on its In atom and 3 H on its O atoms is metastable by about 0.8 eV. Its own record lists a doubt.", "r²SCAN+rVV10": 3.12, "HSE06-D3(BJ)": 3.12, "rev-vdW-DF2": 2.55, "RPBE": 0.6, "ωB97M-V": 3.19}, {"member": "en", "note": "[In with 3 Cl and 1 en, 3 H] → [vacancy, 3 H] + InCl₃(en). With 3 Cl and 1 en, the In atom has moved 4.9 Å from its site, and is already partly removed. By a learned potential, the surface with 3 Cl and 1 en on its In atom and 3 H on its O atoms is metastable by about 0.6 eV. Its own record lists a doubt.", "r²SCAN+rVV10": 3.69, "HSE06-D3(BJ)": 3.75, "rev-vdW-DF2": 3.14, "RPBE": 1.41, "ωB97M-V": 3.7}, {"member": "py", "note": "[In with 3 Cl and 1 py, 3 H] → [vacancy, 3 H] + InCl₃(py). With 3 Cl and 1 py, 1 Cl lies under the surface, and no way there was calculated. So that state's energy isn't that of binding on top. With 3 Cl and 1 py, 2 of the surface's own O have changed site. That state's energy includes this, on which the methods can differ much. By a learned potential, the surface with 3 Cl and 1 py on its In atom and 3 H on its O atoms is metastable by about 0.5 eV.", "r²SCAN+rVV10": 3.57, "HSE06-D3(BJ)": 3.46, "rev-vdW-DF2": 2.8, "ωB97M-V": 3.73}]}, {"quantity": "the energy of the whole removal from this site, in eV", "methods_and_checks": ["A model of a step in thermal atomic layer etching. Materials and reagents are varied systematically, so this pair needn't be a known or workable etch. Each value is the energy of its equation's right side less the left, so a large positive one is a very unfavourable step. What isn't in square brackets is a gas. Each gas is the one written molecule, though some would condense or form dimers, as those of Al and Ga do strongly. Plane-wave PAW DFT, with no zero-point terms. Learned potentials proposed the structures, r²SCAN+rVV10 converged them, and any other method is a single point on those. RPBE has no dispersion term, so can put a state that dispersion binds, as it does a large adsorbed molecule, far too high. This sort of step hasn't been checked against measurements on surfaces. With two or more ligands on the atom, one search alone can miss a far lower form. "], "members": [{"member": "CH₃CN", "note": "[surface] + 3 HCl + CH₃CN → [vacancy, 3 H] + InCl₃(CH₃CN).", "r²SCAN+rVV10": -2.28, "HSE06-D3(BJ)": -2.37, "rev-vdW-DF2": -2.09, "RPBE": -2.15, "ωB97M-V": -2.27}, {"member": "CO", "note": "[surface] + 3 HCl + CO → [vacancy, 3 H] + InCl₃(CO).", "r²SCAN+rVV10": -1.7, "HSE06-D3(BJ)": -1.81, "rev-vdW-DF2": -1.58, "RPBE": -1.7, "ωB97M-V": -1.67}, {"member": "DME", "note": "[surface] + 3 HCl + DME → [vacancy, 3 H] + InCl₃(DME).", "r²SCAN+rVV10": -2.62, "HSE06-D3(BJ)": -2.59, "rev-vdW-DF2": -2.34, "RPBE": -1.98, "ωB97M-V": -2.64}, {"member": "NH₃", "note": "[surface] + 3 HCl + NH₃ → [vacancy, 3 H] + InCl₃(NH₃).", "r²SCAN+rVV10": -2.66, "HSE06-D3(BJ)": -2.74, "rev-vdW-DF2": -2.46, "RPBE": -2.5, "ωB97M-V": -2.65}, {"member": "NMe₃", "note": "[surface] + 3 HCl + NMe₃ → [vacancy, 3 H] + InCl₃(NMe₃). Its own record lists a doubt.", "r²SCAN+rVV10": -2.94, "HSE06-D3(BJ)": -2.99, "rev-vdW-DF2": -2.72, "RPBE": -2.5, "ωB97M-V": -2.96}, {"member": "N₂H₄", "note": "[surface] + 3 HCl + N₂H₄ → [vacancy, 3 H] + InCl₃(N₂H₄).", "r²SCAN+rVV10": -2.71, "HSE06-D3(BJ)": -2.75, "rev-vdW-DF2": -2.5, "RPBE": -2.46, "ωB97M-V": -2.67}, {"member": "PEt₃", "note": "[surface] + 3 HCl + PEt₃ → [vacancy, 3 H] + InCl₃(PEt₃).", "r²SCAN+rVV10": -3.06, "HSE06-D3(BJ)": -3.22, "rev-vdW-DF2": -2.82, "RPBE": -2.68, "ωB97M-V": -3.0}, {"member": "PMe₃", "note": "[surface] + 3 HCl + PMe₃ → [vacancy, 3 H] + InCl₃(PMe₃).", "r²SCAN+rVV10": -2.9, "HSE06-D3(BJ)": -3.06, "rev-vdW-DF2": -2.68, "RPBE": -2.64, "ωB97M-V": -2.83}, {"member": "THF", "note": "[surface] + 3 HCl + THF → [vacancy, 3 H] + InCl₃(THF).", "r²SCAN+rVV10": -2.5, "HSE06-D3(BJ)": -2.54, "rev-vdW-DF2": -2.28, "RPBE": -2.12, "ωB97M-V": -2.52}, {"member": "TMEDA", "note": "[surface] + 3 HCl + TMEDA → [vacancy, 3 H] + InCl₃(TMEDA). Its own record lists a doubt.", "r²SCAN+rVV10": -3.32, "HSE06-D3(BJ)": -3.31, "rev-vdW-DF2": -3.02, "RPBE": -2.48, "ωB97M-V": -3.33}, {"member": "en", "note": "[surface] + 3 HCl + en → [vacancy, 3 H] + InCl₃(en). Its own record lists a doubt.", "r²SCAN+rVV10": -3.23, "HSE06-D3(BJ)": -3.25, "rev-vdW-DF2": -2.95, "RPBE": -2.72, "ωB97M-V": -3.19}, {"member": "py", "note": "[surface] + 3 HCl + pyridine → [vacancy, 3 H] + InCl₃(py).", "r²SCAN+rVV10": -2.79, "HSE06-D3(BJ)": -2.88, "rev-vdW-DF2": -2.59, "RPBE": -2.51, "ωB97M-V": -2.79}], "agreement": {"margin": 0.03, "all methods but RPBE": {"on_each_member's_sign": {"agree": 12, "disagree": 0}, "on_each_pair's_order": {"agree": 61, "disagree": 1, "too_close_to_tell": 4}}, "all methods": {"on_each_member's_sign": {"agree": 12, "disagree": 0}, "on_each_pair's_order": {"agree": 48, "disagree": 7, "too_close_to_tell": 11}}, "HSE06-D3(BJ) against r²SCAN+rVV10": {"on_each_member's_sign": {"agree": 12, "disagree": 0}, "on_each_pair's_order": {"agree": 63, "disagree": 1, "too_close_to_tell": 2}, "mean_difference": -0.0667, "mean_absolute_difference_as_percent_of_the_mean_size": 2.7, "mean_absolute_difference_in_changes_between_members_as_percent_of_their_mean_size": 14.3}, "rev-vdW-DF2 against r²SCAN+rVV10": {"on_each_member's_sign": {"agree": 12, "disagree": 0}, "on_each_pair's_order": {"agree": 66, "disagree": 0}, "mean_difference": 0.223, "mean_absolute_difference_as_percent_of_the_mean_size": 8.2, "mean_absolute_difference_in_changes_between_members_as_percent_of_their_mean_size": 11.0}, "ωB97M-V against r²SCAN+rVV10": {"on_each_member's_sign": {"agree": 12, "disagree": 0}, "on_each_pair's_order": {"agree": 63, "disagree": 0, "too_close_to_tell": 3}, "mean_difference": 0.0158, "mean_absolute_difference_as_percent_of_the_mean_size": 1.0, "mean_absolute_difference_in_changes_between_members_as_percent_of_their_mean_size": 7.6}, "RPBE against r²SCAN+rVV10": {"on_each_member's_sign": {"agree": 12, "disagree": 0}, "on_each_pair's_order": {"agree": 51, "disagree": 7, "too_close_to_tell": 8}, "mean_difference": 0.356, "mean_absolute_difference_as_percent_of_the_mean_size": 13.1, "mean_absolute_difference_in_changes_between_members_as_percent_of_their_mean_size": 54.1}}}, {"quantity": "the energy of the whole removal from the bulk crystal, in eV", "methods_and_checks": ["A model of a step in thermal atomic layer etching. Materials and reagents are varied systematically, so this pair needn't be a known or workable etch. Each value is the energy of its equation's right side less the left, so a large positive one is a very unfavourable step. What isn't in square brackets is a gas. Each gas is the one written molecule, though some would condense or form dimers, as those of Al and Ga do strongly. Plane-wave PAW DFT, with no zero-point terms. Learned potentials proposed the structures, r²SCAN+rVV10 converged them, and any other method is a single point on those. RPBE has no dispersion term, so can put a state that dispersion binds, as it does a large adsorbed molecule, far too high. This sort of step hasn't been checked against measurements on surfaces. With two or more ligands on the atom, one search alone can miss a far lower form. "], "members": [{"member": "CH₃CN", "note": "[In's share of the crystal] + 3 HCl + CH₃CN → InCl₃(CH₃CN) + 1.5 H₂O.", "r²SCAN+rVV10": -1.04, "HSE06-D3(BJ)": -1.23, "rev-vdW-DF2": -1.17, "RPBE": -1.84, "ωB97M-V": -1.09}, {"member": "CO", "note": "[In's share of the crystal] + 3 HCl + CO → InCl₃(CO) + 1.5 H₂O.", "r²SCAN+rVV10": -0.47, "HSE06-D3(BJ)": -0.67, "rev-vdW-DF2": -0.66, "RPBE": -1.39}, {"member": "DME", "note": "[In's share of the crystal] + 3 HCl + DME → InCl₃(DME) + 1.5 H₂O.", "r²SCAN+rVV10": -1.39, "HSE06-D3(BJ)": -1.45, "rev-vdW-DF2": -1.41, "RPBE": -1.66, "ωB97M-V": -1.46}, {"member": "NH₃", "note": "[In's share of the crystal] + 3 HCl + NH₃ → InCl₃(NH₃) + 1.5 H₂O.", "r²SCAN+rVV10": -1.42, "HSE06-D3(BJ)": -1.6, "rev-vdW-DF2": -1.54, "RPBE": -2.19, "ωB97M-V": -1.47}, {"member": "NMe₃", "note": "[In's share of the crystal] + 3 HCl + NMe₃ → InCl₃(NMe₃) + 1.5 H₂O. Its own record lists a doubt.", "r²SCAN+rVV10": -1.71, "HSE06-D3(BJ)": -1.85, "rev-vdW-DF2": -1.79, "RPBE": -2.19, "ωB97M-V": -1.78}, {"member": "N₂H₄", "note": "[In's share of the crystal] + 3 HCl + N₂H₄ → InCl₃(N₂H₄) + 1.5 H₂O.", "r²SCAN+rVV10": -1.48, "HSE06-D3(BJ)": -1.61, "rev-vdW-DF2": -1.58, "RPBE": -2.15, "ωB97M-V": -1.49}, {"member": "PEt₃", "note": "[In's share of the crystal] + 3 HCl + PEt₃ → InCl₃(PEt₃) + 1.5 H₂O.", "r²SCAN+rVV10": -1.82, "HSE06-D3(BJ)": -2.07, "rev-vdW-DF2": -1.9, "RPBE": -2.37, "ωB97M-V": -1.82}, {"member": "PMe₃", "note": "[In's share of the crystal] + 3 HCl + PMe₃ → InCl₃(PMe₃) + 1.5 H₂O.", "r²SCAN+rVV10": -1.66, "HSE06-D3(BJ)": -1.91, "rev-vdW-DF2": -1.76, "RPBE": -2.33, "ωB97M-V": -1.65}, {"member": "THF", "note": "[In's share of the crystal] + 3 HCl + THF → InCl₃(THF) + 1.5 H₂O.", "r²SCAN+rVV10": -1.26, "HSE06-D3(BJ)": -1.4, "rev-vdW-DF2": -1.36, "RPBE": -1.81, "ωB97M-V": -1.34}, {"member": "TMEDA", "note": "[In's share of the crystal] + 3 HCl + TMEDA → InCl₃(TMEDA) + 1.5 H₂O. Its own record lists a doubt.", "r²SCAN+rVV10": -2.09, "HSE06-D3(BJ)": -2.17, "rev-vdW-DF2": -2.1, "RPBE": -2.17, "ωB97M-V": -2.15}, {"member": "en", "note": "[In's share of the crystal] + 3 HCl + en → InCl₃(en) + 1.5 H₂O. Its own record lists a doubt.", "r²SCAN+rVV10": -2.0, "HSE06-D3(BJ)": -2.11, "rev-vdW-DF2": -2.03, "RPBE": -2.41, "ωB97M-V": -2.01}, {"member": "py", "note": "[In's share of the crystal] + 3 HCl + pyridine → InCl₃(py) + 1.5 H₂O.", "r²SCAN+rVV10": -1.55, "HSE06-D3(BJ)": -1.74, "rev-vdW-DF2": -1.67, "RPBE": -2.2, "ωB97M-V": -1.61}]}]}